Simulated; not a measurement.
{"material": "R-3m Bi₂Te₂Se(0001) on P-4m2 Ga₂AsP(100) [zincblende (110)]", "family": "junctions of semiconductors and insulators", "design": {"substrate": "Ga2AsP", "film": "Bi2Te2Se", "fit": 1}, "method": "One abrupt interface between two stoichiometric slabs in vacuum, at 0 K, with the film strained to the substrate. Indices are on the axes of each space group's standard setting. Each crystal was relaxed beforehand in r²SCAN+rVV10 in VASP. The learned potential PET-MAD ranked its faces and endings, and with D3 chose the arrangement, and but for magnetic metals and some other magnets set the film's thinning and inner displacements and each slab's far face, which DFT holds as they are. r²SCAN+rVV10 in our DFT code (PAW, 480 eV, dipole correction) relaxed up to 6 Å on each side of the interface, and the same atoms of each slab alone, for up to three pairs of endings. The values are those of the pair with the highest work of separation less the cost of its two cuts, which is the potential's less what the bare slabs gain in DFT. Band edges are those of the unstrained bulk crystals in HSE06, plus any spin–orbit shift, lined up by the atoms' potentials in each slab's middle, and followed to the interface along any field there. The spin–orbit shifts of Bi₂Te₂Se are HSE06's own, on that build. They're how far the whole zone's edges move, against the mean potential, when the coupling is turned on. The spin–orbit shifts of Ga₂AsP are from r²SCAN in VASP.", "check_against_measurements": {"summary": "The valence offsets were compared with published measurements on 103 pairs, whatever face was measured, and the conduction offsets on 40, many of them derived from measured gaps. They were 0.91 and 0.93 eV off (root mean square). Half of the valence offsets were within 0.38 eV, but 19 missed by over 1 eV, and the worst by 3.9 eV. Sorted afterwards, those with a face that is said to be made neutral by a partly filled plane, or with a warning of a field, did no better than predicting no change, and those with a gap of over 6 eV were about 1.2 eV off. The work and the dipole are unchecked. About a fifth of the library was added after this comparison: most of its magnets, ordered alloys and semimetals, every crystal of over 24 atoms, and those with Pr, Nd or a noble gas.", "properties": {"valence offset": {"bar": "missed, with a mean error in a change of 0.92 eV, against a bar of 0.35 and 1.76 for predicting no change", "least_change_taken_as_resolved": "0.95 eV"}, "conduction offset": {"bar": "missed, with a mean error in a change of 0.70 eV, against a bar of 0.35 and 1.42 for predicting no change", "least_change_taken_as_resolved": "0.95 eV"}}}, "known_limit": "Our DFT code often warns that a k-mesh, which is shifted off Γ, lacks the crystal's symmetry. For 107 bulk crystals with that warning, the HSE06 gaps were within 0.1 eV of VASP's. Its effect on the slabs is untested.", "warnings": ["Under this face, Ga₂AsP's ordered cell has planes with unlike shares of As and P, where a random alloy's are alike. So its bare levels and the values belong to this ordering and ending, and needn't be the alloy's.", "Ga₂AsP is a small ordered cell, which stands for a crystal whose mixed atoms are usually disordered. Its gap and band edges may differ from a random one's by a few tenths of an eV.", "Nothing tests how far the two crystals would react in time, or whether this interface could be grown. Other faces, endings or oxygen contents can give very different values."], "caution": "Some of these results are doubtful; see the notes after them.", "substrate": {"formula": "Ga2AsP", "space_group": "P-4m2", "lattice_lengths_A": [3.912, 3.912, 5.561], "face": "(100)", "cells_in_the_ending": 1, "outer_planes_before_relaxing": "GaP, GaAs at 2.0 Å", "on_the_relaxed_bare_face": "each element's outermost atom lies at a depth of 0.0 Å for P, 0.5 Å for Ga and 2.1 Å for As", "hse06_gap_eV": 1.76, "r2scan_rvv10_gap_without_spin_orbit_coupling_eV": 1.45, "spin_orbit_coupling_included": true, "bare_ionisation_energy_eV": 5.4, "bare_electron_affinity_eV": 3.64}, "film": {"formula": "Bi2Te2Se", "space_group": "R-3m", "lattice_lengths_A": [4.306, 4.306, 30.945], "face": "(0001)", "cells_in_the_ending": 1, "outer_planes_before_relaxing": "Te, Bi at 1.8 Å", "on_the_relaxed_bare_face": "each element's outermost atom lies at a depth of 0.0 Å for Te, 1.7 Å for Bi and 3.4 Å for Se", "note": "The lattice lengths are the unstrained crystal's, and the bare levels the strained film's.", "hse06_gap_eV": 0.24, "r2scan_rvv10_gap_without_spin_orbit_coupling_eV": 0.54, "spin_orbit_coupling_included": true, "bare_ionisation_energy_eV": 5.52, "bare_electron_affinity_eV": 5.28}, "fit": "5 cells of Bi₂Te₂Se(0001) on 4 of Ga₂AsP(100), with [10-10] along [010], in 87.0 Å² and 171 atoms; the film is strained by +4.9% and +3.3% in the plane and −4.5% along its normal", "values": {"valence_offset_eV": null, "conduction_offset_eV": null, "work_of_separation_J_per_m2": 0.3, "shortest_distance_across_A": 3.01, "interface_dipole_eV": null, "alignment": null}, "standard_errors": {}, "definitions": {"valence_offset_eV": "The film's valence edge less the substrate's.", "conduction_offset_eV": "The film's conduction edge less the substrate's.", "work_of_separation_J_per_m2": "The energy to part the interface into two relaxed slabs, with the film still strained.", "shortest_distance_across_A": "The shortest distance between an atom of the substrate and one of the film.", "interface_dipole_eV": "How far joining raises the film's levels against the substrate's, from where a common vacuum level puts them."}, "search": ["the learned potential PET-MAD, with D3's dispersion, relaxed 32 placings of 2 pairs of endings, and has a work of separation of 0.33 J/m² for this one", "Ga₂AsP ends, before relaxing and in one cell of its face, in GaP, GaAs at 2.0 Å", "Bi₂Te₂Se ends, before relaxing and in one cell of its face, in Te, Bi at 1.8 Å", "Ga₂AsP's indices are on its ordered cell's axes, and its (100) is the (110) face of its parent zincblende"], "other_endings": null, "bonding": "shortest distance across 3.01 Å (Te–Ga, the film's atom first); contacts within 1.17 times their covalent radii and 0.7 Å of both atoms' shortest: Te–Ga 1.1 per nm² at 3.01 Å", "structure": {"cell_A": [[-7.824, 0.0, 0.0], [-3.912, -11.122, 0.0], [0.0, 0.0, 64.8]], "symbols": "Ga As Ga P Ga As Ga P Ga As Ga P Ga As Ga P Ga As Ga P Ga As Ga P Ga As Ga P Ga As Ga P Ga As Ga P Ga As Ga P Ga As Ga P Ga As Ga P Ga As Ga P Ga As Ga P Ga As Ga P Ga As Ga P Ga As Ga P Ga As Ga P Ga As Ga P Ga As Ga P Ga As Ga P Ga As Ga P Ga As Ga P Ga As Ga P Te Bi Se Bi Te Te Bi Se Bi Te Te Bi Se Bi Te Te Bi Se Bi Te Te Bi Se Bi Te Te Bi Se Bi Te Te Bi Se Bi Te Te Bi Se Bi Te Te Bi Se Bi Te Te Bi Se Bi Te Te Bi Se Bi Te Te Bi Se Bi Te Te Bi Se Bi Te Te Bi Se Bi Te Te Bi Se Bi Te", "substrate_atoms": 96, "positions_from_the_learned_potential_A": [[-5.87, -1.01, 7.63], [-7.82, -5.39, 6.89], [-7.82, -4.13, 9.01], [-5.86, -2.78, 9.16], [-5.86, -1.41, 11.11], [-7.82, -5.52, 11.05], [-7.82, -4.12, 13.04], [-5.87, -2.78, 13.04], [-5.87, -1.44, 15.0], [-7.82, -5.56, 15.0], [-7.82, -4.12, 16.95], [-5.87, -2.78, 16.95], [-5.87, -1.44, 18.91], [-7.82, -5.56, 18.91], [-7.82, -4.12, 20.86], [-5.87, -2.78, 20.86], [-5.87, -1.44, 22.82], [-7.82, -5.56, 22.82], [-7.83, -4.1, 24.75], [-5.87, -2.77, 24.77], [-5.88, -1.44, 26.76], [-7.83, -5.58, 26.68], [-7.82, -3.82, 28.28], [-5.88, -2.65, 28.78], [-1.96, -1.01, 7.63], [-3.91, -5.39, 6.89], [-3.91, -4.13, 9.01], [-1.95, -2.78, 9.16], [-1.95, -1.41, 11.11], [-3.91, -5.52, 11.05], [-3.91, -4.12, 13.04], [-1.96, -2.78, 13.04], [-1.96, -1.44, 15.0], [-3.91, -5.56, 15.0], [-3.91, -4.12, 16.95], [-1.96, -2.78, 16.95], [-1.96, -1.44, 18.91], [-3.91, -5.56, 18.91], [-3.91, -4.12, 20.86], [-1.96, -2.78, 20.86], [-1.96, -1.44, 22.82], [-3.91, -5.56, 22.82], [-3.91, -4.14, 24.8], [-1.96, -2.77, 24.76], [-1.95, -1.45, 26.75], [-3.92, -5.6, 26.77], [-3.92, -3.91, 28.51], [-1.95, -2.66, 28.76], [-5.87, -6.57, 7.63], [-7.82, -10.95, 6.89], [-7.82, -9.69, 9.01], [-5.86, -8.34, 9.16], [-5.86, -6.97, 11.11], [-7.82, -11.08, 11.05], [-7.82, -9.68, 13.04], [-5.87, -8.34, 13.04], [-5.87, -7.0, 15.0], [-3.91, 0.0, 15.0], [-7.82, -9.68, 16.95], [-5.87, -8.34, 16.95], [-5.87, -7.0, 18.91], [-3.91, 0.0, 18.91], [-7.82, -9.68, 20.86], [-5.87, -8.34, 20.86], [-5.87, -7.0, 22.82], [-3.91, 0.0, 22.82], [-7.83, -9.7, 24.79], [-5.87, -8.35, 24.75], [-5.89, -7.02, 26.72], [-3.91, -0.02, 26.76], [-7.83, -9.47, 28.51], [-5.91, -8.15, 28.77], [-9.78, -6.57, 7.63], [-3.91, -10.95, 6.89], [-3.91, -9.69, 9.01], [-9.78, -8.34, 9.16], [-9.78, -6.97, 11.11], [-3.91, -11.08, 11.05], [-3.91, -9.68, 13.04], [-9.78, -8.34, 13.04], [-9.78, -7.0, 15.0], [0.0, 0.0, 15.0], [-3.91, -9.68, 16.95], [-9.78, -8.34, 16.95], [-9.78, -7.0, 18.91], [0.0, 0.0, 18.91], [-3.91, -9.68, 20.86], [-9.78, -8.34, 20.86], [-9.78, -7.0, 22.82], [0.0, 0.0, 22.82], [-3.91, -9.7, 24.8], [-9.78, -8.35, 24.76], [-9.78, -7.02, 26.73], [-3.92, -11.11, 26.8], [-3.92, -9.33, 28.46], [-9.75, -8.17, 28.78], [-9.14, -4.42, 57.91], [-2.63, -6.65, 56.25], [-3.94, -4.42, 54.47], [-9.18, -8.87, 52.73], [-2.67, -6.65, 51.06], [-3.95, -4.43, 48.07], [-9.18, -8.87, 46.4], [-2.65, -6.65, 44.63], [-3.96, -4.42, 42.87], [-5.28, -6.65, 41.2], [-2.64, -6.65, 38.22], [-3.96, -4.42, 36.55], [-9.24, -4.39, 34.7], [-2.59, -6.67, 33.0], [-4.0, -4.52, 31.35], [-5.22, -6.65, 57.91], [-6.55, -8.87, 56.25], [-7.85, -6.65, 54.47], [-5.27, -11.1, 52.73], [-6.58, -8.87, 51.06], [-7.86, -6.65, 48.07], [-5.26, -11.1, 46.4], [-6.57, -8.87, 44.63], [-7.88, -6.65, 42.87], [-9.19, -8.87, 41.2], [-6.55, -8.88, 38.22], [-7.87, -6.65, 36.55], [-5.3, -6.66, 34.79], [-6.63, -8.86, 33.0], [-7.91, -6.55, 31.3], [-5.22, -11.1, 57.91], [-2.63, -2.2, 56.25], [-7.85, -11.1, 54.47], [-9.18, -4.42, 52.73], [-2.67, -2.2, 51.06], [-7.86, -11.1, 48.07], [-9.18, -4.42, 46.4], [-2.65, -2.2, 44.63], [-7.88, -11.1, 42.87], [-5.28, -2.2, 41.2], [-2.64, -2.2, 38.22], [-7.87, -11.1, 36.55], [-5.34, -11.11, 34.74], [-2.62, -2.17, 33.0], [-7.93, -11.03, 31.24], [-9.14, -8.87, 57.91], [-10.46, -11.09, 56.25], [-3.94, -8.87, 54.47], [-5.27, -2.2, 52.73], [-10.5, -11.1, 51.06], [-3.95, -8.88, 48.07], [-5.26, -2.2, 46.4], [-10.48, -11.1, 44.63], [-3.96, -8.87, 42.87], [-5.28, -11.1, 41.2], [-10.47, -11.1, 38.22], [-3.96, -8.87, 36.55], [-9.16, -8.83, 34.82], [-6.52, -0.03, 33.11], [-3.99, -9.04, 31.49], [-5.22, -2.2, 57.91], [-6.55, -4.42, 56.25], [-7.85, -2.2, 54.47], [-5.27, -6.65, 52.73], [-6.58, -4.42, 51.06], [-7.86, -2.2, 48.07], [-5.26, -6.65, 46.4], [-6.57, -4.43, 44.63], [-7.88, -2.2, 42.87], [-9.19, -4.42, 41.2], [-6.55, -4.43, 38.22], [-7.87, -2.2, 36.55], [-5.24, -2.23, 34.87], [-6.6, -4.44, 33.05], [-7.88, -2.12, 31.45]], "relaxed_positions_A": [[-5.87, -1.01, 7.63], [-7.82, -5.39, 6.89], [-7.82, -4.13, 9.01], [-5.86, -2.78, 9.16], [-5.86, -1.41, 11.11], [-7.82, -5.52, 11.05], [-7.82, -4.12, 13.04], [-5.87, -2.78, 13.04], [-5.87, -1.44, 15.0], [-7.82, -5.56, 15.0], [-7.82, -4.12, 16.95], [-5.87, -2.78, 16.95], [-5.87, -1.44, 18.91], [-7.82, -5.56, 18.91], [-7.82, -4.12, 20.86], [-5.87, -2.78, 20.86], [-5.87, -1.44, 22.82], [-7.82, -5.56, 22.82], [-7.83, -4.11, 24.76], [-5.87, -2.77, 24.77], [-5.87, -1.45, 26.75], [-7.83, -5.57, 26.72], [-7.84, -3.78, 28.3], [-5.88, -2.62, 28.79], [-1.96, -1.01, 7.63], [-3.91, -5.39, 6.89], [-3.91, -4.13, 9.01], [-1.95, -2.78, 9.16], [-1.95, -1.41, 11.11], [-3.91, -5.52, 11.05], [-3.91, -4.12, 13.04], [-1.96, -2.78, 13.04], [-1.96, -1.44, 15.0], [-3.91, -5.56, 15.0], [-3.91, -4.12, 16.95], [-1.96, -2.78, 16.95], [-1.96, -1.44, 18.91], [-3.91, -5.56, 18.91], [-3.91, -4.12, 20.86], [-1.96, -2.78, 20.86], [-1.96, -1.44, 22.82], [-3.91, -5.56, 22.82], [-3.92, -4.13, 24.79], [-1.96, -2.78, 24.77], [-1.96, -1.46, 26.74], [-3.92, -5.59, 26.77], [-3.93, -3.86, 28.47], [-1.97, -2.63, 28.78], [-5.87, -6.57, 7.63], [-7.82, -10.95, 6.89], [-7.82, -9.69, 9.01], [-5.86, -8.34, 9.16], [-5.86, -6.97, 11.11], [-7.82, -11.08, 11.05], [-7.82, -9.68, 13.04], [-5.87, -8.34, 13.04], [-5.87, -7.0, 15.0], [-3.91, 0.0, 15.0], [-7.82, -9.68, 16.95], [-5.87, -8.34, 16.95], [-5.87, -7.0, 18.91], [-3.91, 0.0, 18.91], [-7.82, -9.68, 20.86], [-5.87, -8.34, 20.86], [-5.87, -7.0, 22.82], [-3.91, 0.0, 22.82], [-7.83, -9.68, 24.78], [-5.87, -8.34, 24.77], [-5.88, -7.02, 26.74], [-3.92, -0.02, 26.74], [-7.83, -9.41, 28.41], [-5.89, -8.17, 28.79], [-9.78, -6.57, 7.63], [-3.91, -10.95, 6.89], [-3.91, -9.69, 9.01], [-9.78, -8.34, 9.16], [-9.78, -6.97, 11.11], [-3.91, -11.08, 11.05], [-3.91, -9.68, 13.04], [-9.78, -8.34, 13.04], [-9.78, -7.0, 15.0], [0.0, 0.0, 15.0], [-3.91, -9.68, 16.95], [-9.78, -8.34, 16.95], [-9.78, -7.0, 18.91], [0.0, 0.0, 18.91], [-3.91, -9.68, 20.86], [-9.78, -8.34, 20.86], [-9.78, -7.0, 22.82], [0.0, 0.0, 22.82], [-3.91, -9.68, 24.78], [-9.78, -8.34, 24.77], [-9.78, -7.02, 26.75], [-3.92, -11.13, 26.76], [-3.92, -9.33, 28.36], [-9.77, -8.18, 28.79], [-9.14, -4.42, 58.02], [-2.64, -6.64, 56.36], [-3.94, -4.42, 54.58], [-9.18, -8.87, 52.84], [-2.67, -6.64, 51.17], [-3.95, -4.42, 48.18], [-9.18, -8.87, 46.51], [-2.66, -6.64, 44.75], [-3.96, -4.42, 42.98], [-5.28, -6.64, 41.32], [-2.64, -6.65, 38.33], [-3.96, -4.42, 36.66], [-9.22, -4.4, 34.83], [-2.59, -6.66, 33.1], [-3.99, -4.52, 31.41], [-5.22, -6.64, 58.02], [-6.55, -8.87, 56.36], [-7.85, -6.64, 54.58], [-5.27, -11.09, 52.84], [-6.59, -8.87, 51.17], [-7.86, -6.65, 48.18], [-5.26, -11.09, 46.51], [-6.57, -8.87, 44.75], [-7.88, -6.64, 42.98], [-9.19, -8.87, 41.32], [-6.56, -8.87, 38.33], [-7.87, -6.64, 36.66], [-5.29, -6.66, 34.89], [-6.61, -8.87, 33.09], [-7.9, -6.57, 31.39], [-5.22, -11.09, 58.02], [-2.64, -2.19, 56.36], [-7.85, -11.09, 54.58], [-9.18, -4.42, 52.84], [-2.67, -2.19, 51.17], [-7.86, -11.1, 48.18], [-9.18, -4.42, 46.51], [-2.66, -2.2, 44.75], [-7.88, -11.09, 42.98], [-5.28, -2.19, 41.32], [-2.64, -2.2, 38.33], [-7.87, -11.09, 36.66], [-5.35, -11.12, 34.85], [-2.63, -2.17, 33.08], [-7.92, -11.05, 31.35], [-9.14, -8.87, 58.02], [-10.46, -11.09, 56.36], [-3.94, -8.87, 54.58], [-5.27, -2.19, 52.84], [-10.5, -11.09, 51.17], [-3.95, -8.87, 48.18], [-5.26, -2.2, 46.51], [-10.48, -11.09, 44.75], [-3.96, -8.87, 42.98], [-5.28, -11.09, 41.32], [-10.47, -11.1, 38.33], [-3.96, -8.87, 36.66], [-9.15, -8.82, 34.91], [-6.5, -0.01, 33.2], [-3.97, -8.99, 31.57], [-5.22, -2.19, 58.02], [-6.55, -4.42, 56.36], [-7.85, -2.19, 54.58], [-5.27, -6.64, 52.84], [-6.59, -4.42, 51.17], [-7.86, -2.2, 48.18], [-5.26, -6.64, 46.51], [-6.57, -4.42, 44.75], [-7.88, -2.19, 42.98], [-9.19, -4.42, 41.32], [-6.56, -4.42, 38.33], [-7.87, -2.2, 36.66], [-5.23, -2.22, 34.94], [-6.58, -4.44, 33.13], [-7.85, -2.13, 31.53]], "largest_force_eV_per_A": 0.019}, "notes_on_the_results": {"warnings": ["Spin–orbit coupling may close or invert Bi₂Te₂Se's gap, so its edges may be out by a few tenths of an eV.", "The comparison with measurements had no search of the whole zone, and took every spin–orbit shift from r²SCAN, so it doesn't test how the edges of Bi₂Te₂Se are found here."], "why_null": "Values of valence_offset_eV, conduction_offset_eV, interface_dipole_eV, alignment and other_endings that aren't known to be sound are left out."}, "run_times": ["structure search with the learned potential PET-MAD and D3 (171 atoms): 239 s on 16 vCPUs (AMD EPYC).", "r²SCAN+rVV10 potentials and edges of a bulk crystal in our DFT code, 2 runs (4 to 5 atoms): 7 to 8 s each on 16 vCPUs (AMD EPYC, Intel Xeon).", "HSE06 band edges of a bulk crystal in our DFT code, 2 runs (4 to 5 atoms): 6 to 10 s each on 16 vCPUs (AMD EPYC).", "r²SCAN+rVV10 relaxation of a slab in our DFT code, 5 runs (75 to 171 atoms): 53 to 678 s each on 16 vCPUs (AMD EPYC, Intel Xeon).", "r²SCAN+rVV10 single point of a slab in our DFT code, 5 runs (75 to 171 atoms): 73 to 454 s each on 16 vCPUs (AMD EPYC, Intel Xeon).", "HSE06 band edges of Ga₂AsP, at listed points and over the zone, in our DFT code (4 atoms): 11 s on 16 vCPUs (Intel Xeon).", "HSE06 band edges of Bi₂Te₂Se, at listed points and over the zone, in our DFT code (5 atoms): 17 s on 16 vCPUs (Intel Xeon).", "HSE06 band edges of Bi₂Te₂Se over the zone, without and with spin–orbit coupling, each started from r²SCAN, in our DFT code (5 atoms): 172 s on 16 vCPUs (Intel Xeon)."]}